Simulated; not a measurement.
{"formula": "Fr2USe4", "space_group": "I4/mmm", "property": "Bader charges", "method": {"name": "r²SCAN+rVV10, with Bader's analysis of the density", "program": "our DFT code", "known_error": "In our tests on over 100 crystals, our DFT code's and VASP's mean charges of an element differed by 0.01 e in the median, and by about 0.3 e at most, in perchlorates, where our DFT code's match a calculation with all the electrons."}, "notes": ["A Bader charge is not an oxidation state: in a salt it's usually smaller, and in an alloy it also counts how the atoms share the space.", "Our own script averages the atoms' charges, and gives any maximum of the density on a bond between two like atoms of a non-metal or metalloid to those atoms.", "The values leave out spin–orbit coupling.", "The remaining notes are on the crystal's structure and ground state.", "Nearly all the compounds of Fr from which the hull is built are copies of like elements' compounds, so a missing competing phase is likelier than usual.", "The ground state's two gaps alone don't show whether spin–orbit coupling has inverted the bands.", "With spin–orbit coupling a gap in r²SCAN+rVV10 is usually too narrow, unless the bands are inverted, so it needn't be nearer the real one than the gap without."], "caution": "The crystal's structure or ground state is in some doubt; see the notes after the results.", "values": {"mean_charges_e": {"Fr": 0.81, "U": 1.97, "Se": -0.9}, "mean_basin_volumes_Å3": {"Fr": 44.2, "U": 18.7, "Se": 38.1}}, "structure": {"cell": {"a": 5.432, "c": 18.074}, "sites": [["Fr", "4e", 0, 0, 0.3501], ["U", "2a", 0, 0, 0], ["Se", "4c", 0, 0.5, 0], ["Se", "4e", 0, 0, 0.1436]], "relaxed_in": "r²SCAN+rVV10", "starting_structure": "a guess, made by putting other elements into another crystal's structure, with its cell estimated from like compounds, by learned potentials and a fit to DFT's volumes"}, "ground_state": {"method": "r²SCAN+rVV10", "program": "our DFT code", "energy_above_hull_meV_per_atom": 22, "magnetic_order": "none"}, "notes_on_the_results": {"notes": ["The basins leave out 3% of the cell, where the density is under 0.001 electrons per bohr³.", "The remaining notes are on the crystal's structure and ground state.", "In r²SCAN+rVV10, a gap as narrow as this crystal's is often half the real one, or less."]}, "run_times": {"this_property": ["Our DFT code, r²SCAN+rVV10 single point with Bader charges (7 atoms, 147 k-points): 55 s on 4 vCPUs (Intel Xeon)."]}}